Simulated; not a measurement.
{"property": "segregation of a dopant, solute or vacancy to a planar fault", "host": "InSb", "host_structure": "zinc-blende", "fault": "intrinsic stacking fault on (1 1 1)", "guest": "Si on a site of In, at a charge of +1", "series": ["Guests on sites of In at the intrinsic stacking fault on (1 1 1) in zinc-blende InSb"], "definition": "A segregation energy is that of the cell with the guest at a site, less that with it at the reference, 8.1 Å from the fault's middle. A negative one means that the fault binds the guest. The cell has a uniform background of opposite charge, and no free carriers. The record is for this charge alone, which needn't be the stable one. The fault is polar: in r²SCAN an electron's potential energy steps by +0.004 eV across it, as the height rises towards the cation face. So a positive guest lies 0.004 eV higher anywhere below the fault, until free carriers screen the step. Its energies are shifted to count from the crystal on the other side, with the repeated cell's own field taken out. Every method takes r²SCAN's step, so they agree more than they otherwise would. ", "method": "r²SCAN in VASP 6.6.1, with plane waves and PAW, in a fixed periodic cell of 120 sites, in which the faults lie 19 Å apart and the guest 16.1 Å from its images. The learned potential PET-MAD, which knows no charge, relaxed 20 starts, with the guest or its neighbours pushed off each site. r²SCAN relaxed every atom, from each ideal site, shaken and without symmetry. It took the PAW files Sb_GW, In and Si, and our own optimiser moved the atoms. Any Bader charges are critic2's, on VASP's grid, and any moments are within the PAW spheres. The plane waves had a cutoff of 350 eV, with Gaussian smearing of 0.01 eV, and energies are taken to zero width. The k-mesh was 2×2×1, shifted off Γ. Each final structure was run with and without spin, unless it had closed shells and a gap of over 0.4 eV, and the lower state kept. HSE06 and PBEsol repeated the main sites as single points on r²SCAN's structures, at 350 and 350 eV. The structures were scaled by 0.996 for PBEsol, which brings the pure host to that functional's own volume. HSE06 began from r²SCAN's spin, at the one k-point (¼, ¼, ¼) and with a coarser grid for the orbitals, and its energies add r²SCAN's change from those to its own mesh and grid. There is no spin–orbit coupling, and no vibration or temperature. Neighbours are listed out to 3.47 Å, or to 1.22 times the nearest one's distance if that is more. The clean fault's and the perfect crystal's values are from smaller cells, with their own meshes and cutoffs. VASP's warning BRMIX is harmless where it comes from starting a charged cell with neutral atoms' densities.", "known_errors": "No segregation energy has been checked against a measurement. Wider or longer cells moved ten guests' energies by 0.003 eV (3%) on average, and at most by 0.019. A search with about three times the starts, and harder shakes, changed one of 32 cases drawn at random by over 0.01 eV: an interstitial H, by 0.08. None of those guests had a lone pair. Any checks and tests that are quoted were made in another program, our DFT code, on like cells. On 33 cases in semiconductors, the two programs' segregation energies differed on average by 0.005 eV (2%) in r²SCAN and 0.004 (2%) in HSE06, and at most by 0.04 of 1.5 eV.", "doubts": ["Some of these results are doubtful; see the notes after them."], "segregation_energy_on_the_site_nearest_the_fault's_middle_eV": {"r2SCAN": 0.01, "HSE06": 0.01, "PBEsol": 0.005}, "agreement": "Every method is within 0.01 of zero.", "lowest_site_near_the_fault": {"height_ang": 4.28, "segregation_energy_eV": {"r2SCAN": 0.0, "HSE06": 0.0, "PBEsol": 0.0}}, "sites": [{"height_ang": 0.48, "segregation_energy_eV": {"r2SCAN": 0.01, "HSE06": 0.01, "PBEsol": 0.005}, "r2SCAN": {"without_the_guest": {"stacking": "hexagonal", "neighbours_ang": "3 Sb at 2.844, 1 Sb at 2.854"}, "neighbours_ang": "3 Sb at 2.646, 1 Sb at 2.667", "move_off_the_site_ang": 0.02, "bader_charge_e": 0.2, "gap_on_a_mesh_that_misses_the_band_edges_eV": 1.08}}, {"height_ang": -3.33, "segregation_energy_eV": {"r2SCAN": 0.03, "HSE06": 0.03, "PBEsol": 0.026}, "r2SCAN": {"without_the_guest": {"stacking": "hexagonal", "neighbours_ang": "3 Sb at 2.843, 1 Sb at 2.855"}, "neighbours_ang": "3 Sb at 2.648, 1 Sb at 2.668", "move_off_the_site_ang": 0.01, "bader_charge_e": 0.2, "gap_on_a_mesh_that_misses_the_band_edges_eV": 1.06}}, {"height_ang": 4.28, "segregation_energy_eV": {"r2SCAN": 0.0, "HSE06": 0.0, "PBEsol": 0.0}, "r2SCAN": {"without_the_guest": {"stacking": "cubic", "neighbours_ang": "4 Sb at 2.843"}, "neighbours_ang": "4 Sb at 2.649", "move_off_the_site_ang": 0.01, "bader_charge_e": 0.2, "gap_on_a_mesh_that_misses_the_band_edges_eV": 1.07}}, {"height_ang": -7.12, "segregation_energy_eV": {"r2SCAN": 0.017}, "r2SCAN": {"without_the_guest": {"stacking": "cubic", "neighbours_ang": "4 Sb at 2.842"}, "neighbours_ang": "4 Sb at 2.651", "move_off_the_site_ang": 0.0, "bader_charge_e": 0.2, "gap_on_a_mesh_that_misses_the_band_edges_eV": 1.07}}, {"height_ang": 8.07, "role": "the reference", "stands_at_eV": 0.0, "r2SCAN": {"without_the_guest": {"stacking": "cubic", "neighbours_ang": "4 Sb at 2.842"}, "neighbours_ang": "2 Sb at 2.648, 2 Sb at 2.651", "move_off_the_site_ang": 0.0, "bader_charge_e": 0.2, "gap_on_a_mesh_that_misses_the_band_edges_eV": 1.06}}], "clean_fault_r2SCAN": {"energy_mJ_per_m2": 34.8, "expansion_along_the_normal_ang": 0.02, "volume_for_each_site_ang3": 35.42}, "perfect_crystal_r2SCAN": {"space_group": "F-43m (216)", "unstrained_cell_to_which_the_indices_refer": {"a_ang": 6.566, "b_ang": 6.566, "c_ang": 6.566, "alpha": 90.0, "beta": 90.0, "gamma": 90.0}, "bulk_modulus_at_fixed_shape_and_sites_GPa": 43, "unstrained_gap_on_its_own_denser_mesh_eV": 0.0}, "structures_r2SCAN": {"about": "The atoms are those nearest the guest, in Å from it, with z along the fault's normal.", "cell_ang": [[13.928, -8.041, 0.0], [0.0, 16.083, 0.0], [0.0, 0.0, 18.974]], "at_a_height_of_0.48_ang": ["Si 0.000 0.000 0.000", "Sb -2.161 -1.247 -0.878", "Sb 0.001 2.496 -0.878", "Sb 2.162 -1.247 -0.878", "Sb 0.001 0.001 2.667", "In 4.600 0.044 0.035", "In -2.261 -4.005 0.036", "In 2.262 -4.005 0.035", "In -4.600 0.045 0.036", "In 2.338 3.962 0.035", "In -2.338 3.962 0.035", "In -2.278 -1.315 -3.783", "In 2.278 -1.315 -3.783", "In 0.000 2.631 -3.783", "In -2.321 -1.340 3.752", "In 0.001 2.684 3.751", "In 2.325 -1.341 3.752", "Sb 0.000 0.000 -4.809"], "at_the_reference": ["Si 0.000 0.000 0.000", "Sb -0.001 0.001 2.646", "Sb -0.002 -2.500 -0.881", "Sb 2.164 1.251 -0.881", "Sb -2.166 1.250 -0.881", "In 2.324 -1.342 3.727", "In -2.327 -1.342 3.727", "In -0.001 2.686 3.727", "In 0.000 -2.620 -3.775", "In 2.270 1.311 -3.775", "In -2.270 1.311 -3.775", "In 4.603 -0.034 0.023", "In 2.331 -3.969 0.023", "In 2.271 4.005 0.023", "In -2.333 -3.969 0.023", "In -4.604 -0.034 0.023", "In -2.273 4.005 0.023"]}, "notes_on_the_results": {"doubts": ["The two farthest sites differ by 0.013 eV, or 43% of the largest energy near the fault, so the reference is that uncertain."]}, "run_times": ["r²SCAN relaxation of the perfect crystal, in VASP (2 atoms): 174 s on 16 vCPUs (AMD EPYC).", "r²SCAN relaxation of a fault, with single points of it and of the perfect crystal, in VASP, 2 runs (10 to 28 atoms): 151 to 492 s each on 32 vCPUs (Intel Xeon).", "a search of a guest's sites and forms on the learned potential PET-MAD (120 atoms): 52 s on 16 vCPUs (Intel Xeon).", "r²SCAN runs of the wide cell without a guest, in VASP, 2 runs (120 atoms): 317 to 1,441 s each on 32 vCPUs (AMD EPYC, Intel Xeon).", "r²SCAN relaxation and single point of a guest at one site, in VASP, 5 runs (120 atoms): 860 to 1,606 s each on 32 vCPUs (AMD EPYC, Intel Xeon).", "HSE06 single points on r²SCAN's structures, in VASP, 4 runs (120 atoms): 994 to 1,668 s each on 32 vCPUs (AMD EPYC).", "PBEsol search for the perfect crystal's volume, in VASP (2 atoms): 21 s on 16 vCPUs (Intel Xeon).", "PBEsol single points on r²SCAN's structures, in VASP, 4 runs (120 atoms): 147 to 338 s each on 32 vCPUs (AMD EPYC, Intel Xeon)."]}